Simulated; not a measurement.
{"formula": "Sr15Ca", "space_group": "P4/mmm", "property": "orbital make-up of the electronic states", "method": {"name": "r²SCAN, with Löwdin's projections of the states", "program": "our DFT code", "known_error": "In our tests on 61 crystals, our DFT code and VASP agreed within 0.05 eV on a centre and 1 point on a share nine times in ten, but another choice of orbitals often changes a share by 10 to 60% of itself, and typically moves a centre by 0.1 eV, or by 0.3 for an early metal's d and 0.7 for a metal's p."}, "notes": ["Our DFT code projects the states on free atoms' orbitals, made orthogonal by Löwdin's method, and our own script averages over energy, so counts and shares are approximate.", "Densities of states are of both spins, and are converged to about 5%, except beside narrow peaks and in dips. Those at the Fermi level are averaged over about 0.1 eV, so beside a steep edge they take in its tail.", "The rest of the states lies in shells that aren't named, such as most elements' outer s, or in no orbital, as between the atoms. Most metals' empty p shells aren't projected on, so their neighbours' counts and shares take in part of that weight.", "The empty d shells of Sr and Ca are projected on for the shares, and not for the counts.", "The d shells of Sr and Ca are wide enough to take in part of the neighbours' states, so their weight at the Fermi level can be too high."], "caution": "The crystal's structure or ground state is in some doubt; see the notes after the results.", "values": {"states_at_the_fermi_level_per_eV_per_atom": 0.69, "mean_states_per_eV_per_atom_in_ranges_from_the_fermi_level": {"−1.5 to 0 eV": 0.83, "−0.3 to 0 eV": 0.67, "0 to 0.3 eV": 1.36, "0 to 1.5 eV": 1.83}, "shares_at_the_fermi_level_percent": {"Sr 4d": 73, "Ca 3d": 3, "the rest": 24}, "states_at_the_fermi_level_per_eV_per_atom_of_its_element": {"Sr 4d": 0.54, "Ca 3d": 0.35}}, "structure": {"cell": {"a": 6.084, "c": 24.287}, "sites": [["Sr", "1a", 0, 0, 0], ["Sr", "1b", 0, 0, 0.5], ["Sr", "1c", 0.5, 0.5, 0], ["Sr", "2g", 0, 0, 0.2541], ["Sr", "2h", 0.5, 0.5, 0.2538], ["Sr", "4i", 0, 0.5, 0.1271], ["Sr", "4i", 0, 0.5, 0.3804], ["Ca", "1d", 0.5, 0.5, 0.5]], "relaxed_in": "r²SCAN", "starting_structure": "a guess, made by putting other elements into another crystal's structure, and relaxing or resizing it with learned potentials"}, "ground_state": {"method": "r²SCAN", "program": "our DFT code", "energy_above_hull_meV_per_atom": 6, "magnetic_order": "ferromagnetic"}, "notes_on_the_results": {"notes": ["This analysis names no shell of its elements.", "Within 1.5 eV of the Fermi level the density of states, per eV and atom and averaged over about 0.1 eV, is highest (2.25) at +0.35 eV. Within 1.5 eV of the Fermi level it is lowest (0.61) at −0.10 eV.", "The remaining notes are on the crystal's structure and ground state.", "DFT often gives a metal weak moments that the real one lacks, so this one's may not be real."]}, "run_times": {"this_property": ["Our DFT code, r²SCAN single point with density of states (16 atoms, 108 k-points, 363-point k-mesh for the density of states, spin-polarised): 8.0 min on 16 vCPUs (AMD EPYC)."]}}